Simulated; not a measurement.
{"series": "Adsorption of compounds of Hf on bare monoclinic HfO₂(-111), beyond DFT", "what_changes": "the ligands", "about": "These values are gathered from the members' own records, and the series may have further members that aren't given here. A pair of members is compared in the methods that have both. The methods disagree on it if two put it in opposite orders, each by more than any stated margin, and it's otherwise too close to tell if one is within that margin. Signs are counted likewise. A percentage is null where the mean size is within the margin. Agreement between methods doesn't show that they're right.", "quantities": [{"quantity": "adsorption energy, in eV", "methods_and_checks": ["Plane-wave PAW DFT, with one adsorbate in a periodic slab's cell. A learned potential proposed the poses, r²SCAN+rVV10 relaxed the best, and the other functionals took its lowest structure, which they relaxed again on metals and left as it was elsewhere, so another form may be lower in them. Each value is for the lowest structure found in which the adsorbate stays whole, counted from the clean slab and the free adsorbate, and is negative for binding. A member that reacted in every start, or in effect in its lowest structure, is missing. Reactions weren't searched for and no barrier was calculated, so a member with no remark on a lower product may be only metastable too. Members can also differ in their cell, as each one's coverage shows, and unlike surfaces in their slab's thickness and in how fully they're ended. The methods beyond DFT are single points on r²SCAN+rVV10's structures. The RPA takes the whole slab and PBEsol's orbitals, and rSE adds renormalised single excitations. A CCSD(T)-corrected value is RPA+rSE's on the slab, or failing that r²SCAN+rVV10's, plus CCSD(T)'s difference from it on a capped cluster."], "members": [{"member": "HfCl4", "note": "0.8 per nm²; Hf bonded to the surface's O at 1.99 Å, with 1 Hf–Cl bond much stretched; in r²SCAN+rVV10 its class is unchecked against measurements; its own record has a doubt; in RPA+rSE its class is unchecked against measurements", "RPA+rSE": -3.59, "RPA": -3.26, "r²SCAN+rVV10": -3.48, "rev-vdW-DF2": -2.89, "RPBE-D3": -2.49, "HSE06-D3": -3.72, "ωB97M-V": -3.75}, {"member": "Hf(NMe2)4", "note": "0.8 per nm²; Hf bonded to the surface's O at 2.17 Å; in r²SCAN+rVV10 its class is unchecked against measurements; in RPA+rSE its class is unchecked against measurements", "RPA+rSE": -4.06, "RPA": -3.56, "r²SCAN+rVV10": -3.91, "rev-vdW-DF2": -3.16, "RPBE-D3": -3.05, "HSE06-D3": -4.05, "ωB97M-V": -4.24}], "agreement": {"margin": 0.05, "all methods": {"on_each_member's_sign": {"agree": 2, "disagree": 0}, "on_each_pair's_order": {"agree": 1, "disagree": 0}}, "RPA against RPA+rSE": {"on_each_member's_sign": {"agree": 2, "disagree": 0}, "on_each_pair's_order": {"agree": 1, "disagree": 0}, "mean_difference": 0.415, "mean_absolute_difference_as_percent_of_the_mean_size": 10.8, "mean_absolute_difference_in_changes_between_members_as_percent_of_their_mean_size": 36.2}, "r²SCAN+rVV10 against RPA+rSE": {"on_each_member's_sign": {"agree": 2, "disagree": 0}, "on_each_pair's_order": {"agree": 1, "disagree": 0}, "mean_difference": 0.13, "mean_absolute_difference_as_percent_of_the_mean_size": 3.4, "mean_absolute_difference_in_changes_between_members_as_percent_of_their_mean_size": 8.5}, "rev-vdW-DF2 against RPA+rSE": {"on_each_member's_sign": {"agree": 2, "disagree": 0}, "on_each_pair's_order": {"agree": 1, "disagree": 0}, "mean_difference": 0.8, "mean_absolute_difference_as_percent_of_the_mean_size": 20.9, "mean_absolute_difference_in_changes_between_members_as_percent_of_their_mean_size": 42.6}, "RPBE-D3 against RPA+rSE": {"on_each_member's_sign": {"agree": 2, "disagree": 0}, "on_each_pair's_order": {"agree": 1, "disagree": 0}, "mean_difference": 1.05, "mean_absolute_difference_as_percent_of_the_mean_size": 27.6, "mean_absolute_difference_in_changes_between_members_as_percent_of_their_mean_size": 19.1}, "HSE06-D3 against RPA+rSE": {"on_each_member's_sign": {"agree": 2, "disagree": 0}, "on_each_pair's_order": {"agree": 1, "disagree": 0}, "mean_difference": -0.06, "mean_absolute_difference_as_percent_of_the_mean_size": 1.8, "mean_absolute_difference_in_changes_between_members_as_percent_of_their_mean_size": 29.8}, "ωB97M-V against RPA+rSE": {"on_each_member's_sign": {"agree": 2, "disagree": 0}, "on_each_pair's_order": {"agree": 1, "disagree": 0}, "mean_difference": -0.17, "mean_absolute_difference_as_percent_of_the_mean_size": 4.4, "mean_absolute_difference_in_changes_between_members_as_percent_of_their_mean_size": 4.3}}}]}